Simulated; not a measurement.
{"series": "Substitutional Y at the 1/2⟨111⟩ screw dislocation in bcc elements", "what_changes": "the host", "about": "These values are gathered from the members' own records, and the series may have further members that aren't given here. A pair of members is compared in the methods that have both. The methods disagree on it if two put it in opposite orders, each by more than any stated margin, and it's otherwise too close to tell if one is within that margin. Signs are counted likewise. A percentage is null where the mean size is within the margin. Agreement between methods doesn't show that they're right.", "quantities": [{"quantity": "the binding energy at the best place found, in eV (positive for attraction)", "methods_and_checks": ["Plane-wave PAW DFT, on periodic arrays of dislocations 1 to 4 nm apart. PBEsol relaxed the structures, or RPBE those of Fe, Co and Ni, and the other methods are single points. This kind of calculation narrowly missed its check against measurements. r²SCAN gave 9 of 13 bindings within a factor of 1.5 (median error 18%), while H in Al, N in Fe, O in Ta and Ag in Al were 36 to 70% too weak. Differences between like cases had 13 of 16 signs right, but a median error of 53%, where 50% was allowed. That covers only the hosts Al, Fe, Ni, Cu, Ag, Ta and W."], "members": [{"member": "Nb", "PBEsol": 0.41, "r²SCAN": 0.37, "RPBE": 0.36}, {"member": "Mo", "PBEsol": 0.42, "r²SCAN": 0.56, "RPBE": 0.48}, {"member": "Ta", "PBEsol": 0.42, "r²SCAN": 0.39, "RPBE": 0.36}, {"member": "W", "PBEsol": 0.46, "RPBE": 0.46}]}]}